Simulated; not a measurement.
{"material": "I-42d MgSiAs₂(001) on Fm-3m CrN(100)", "family": "junctions of semiconductors and insulators", "design": {"substrate": "CrN", "film": "MgSiAs2", "fit": 1}, "method": "One abrupt interface between two stoichiometric slabs in vacuum, at 0 K, with the film strained to the substrate. Indices are on the axes of each space group's standard setting. Each crystal was relaxed beforehand in r²SCAN+rVV10 in VASP. The learned potential PET-MAD ranked its faces and endings, and with D3 chose the arrangement, and but for magnetic metals and some other magnets set the film's thinning and inner displacements and each slab's far face, which DFT holds as they are. r²SCAN+rVV10 in our DFT code (PAW, 480 eV, dipole correction) relaxed up to 6 Å on each side of the interface, and the same atoms of each slab alone, for up to three pairs of endings. The values are those of the pair with the highest work of separation less the cost of its two cuts, which is the potential's less what the bare slabs gain in DFT. Band edges are those of the unstrained bulk crystals in HSE06, plus any spin–orbit shift from r²SCAN in VASP, lined up by the atoms' potentials in each slab's middle, and followed to the interface along any field there.", "check_against_measurements": {"summary": "The valence offsets were compared with published measurements on 103 pairs, whatever face was measured, and the conduction offsets on 40, many of them derived from measured gaps. They were 0.91 and 0.93 eV off (root mean square). Half of the valence offsets were within 0.38 eV, but 19 missed by over 1 eV, and the worst by 3.9 eV. Sorted afterwards, those with a face that is said to be made neutral by a partly filled plane, or with a warning of a field, did no better than predicting no change, and those with a gap of over 6 eV were about 1.2 eV off. The work and the dipole are unchecked. About a fifth of the library was added after this comparison: most of its magnets, ordered alloys and semimetals, every crystal of over 24 atoms, and those with Pr, Nd or a noble gas.", "properties": {"valence offset": {"bar": "missed, with a mean error in a change of 0.92 eV, against a bar of 0.35 and 1.76 for predicting no change", "least_change_taken_as_resolved": "0.95 eV"}, "conduction offset": {"bar": "missed, with a mean error in a change of 0.70 eV, against a bar of 0.35 and 1.42 for predicting no change", "least_change_taken_as_resolved": "0.95 eV"}}}, "known_limit": "Our DFT code often warns that a k-mesh, which is shifted off Γ, lacks the crystal's symmetry. For 107 bulk crystals with that warning, the HSE06 gaps were within 0.1 eV of VASP's. Its effect on the slabs is untested.", "warnings": ["Real CrN has another antiferromagnetic order than this one.", "HSE06 can miss a magnet's gap by over 1 eV. It makes those of iron(III)'s and chromium(III)'s oxides too wide, and those of manganese(II)'s compounds too narrow.", "Nothing tests how far the two crystals would react in time, or whether this interface could be grown. Other faces, endings or oxygen contents can give very different values."], "caution": "Some of these results are doubtful; see the notes after them.", "substrate": {"formula": "CrN", "space_group": "Fm-3m", "lattice_lengths_A": [4.15, 4.15, 4.15], "face": "(100)", "cells_in_the_ending": 1, "outer_planes_before_relaxing": "Cr₂N₂, Cr₂N₂ at 2.1 Å", "on_the_relaxed_bare_face": "each element's outermost atom lies at a depth of 0.0 Å for N and 0.1 Å for Cr", "space_group_note": "The group is that without the spins. The cell was relaxed in a magnetic order of lower symmetry.", "hse06_gap_eV": 1.62, "r2scan_rvv10_gap_without_spin_orbit_coupling_eV": 0.29, "spin_orbit_coupling_included": false, "bare_ionisation_energy_eV": 4.92, "bare_electron_affinity_eV": 3.3}, "film": {"formula": "MgSiAs2", "space_group": "I-42d", "lattice_lengths_A": [5.901, 5.901, 10.67], "face": "(001)", "cells_in_the_ending": 1, "outer_planes_before_relaxing": "As, MgSi at 1.3 Å, As₂ at 2.7 Å (the cut goes through a plane of As₂, and leaves it partly filled, with As)", "on_the_relaxed_bare_face": "each element's outermost atom lies at a depth of 0.0 Å for As, 1.3 Å for Mg and 1.7 Å for Si", "note": "The lattice lengths are the unstrained crystal's, and the bare levels the strained film's.", "hse06_gap_eV": 1.76, "r2scan_rvv10_gap_without_spin_orbit_coupling_eV": 1.47, "spin_orbit_coupling_included": true, "bare_ionisation_energy_eV": 5.83, "bare_electron_affinity_eV": 4.08}, "fit": "1 cell of MgSiAs₂(001) on 2 of CrN(100), with [100] along [01-1], in 34.4 Å² and 124 atoms; the film is strained by +1.2% and −2.3% in the plane and +0.9% along its normal", "values": {"valence_offset_eV": 0.55, "conduction_offset_eV": 0.69, "work_of_separation_J_per_m2": 1.28, "shortest_distance_across_A": 1.99, "interface_dipole_eV": 1.46, "alignment": "staggered (type II), with the lower conduction edge in CrN and the higher valence edge in MgSiAs₂"}, "standard_errors": {}, "definitions": {"valence_offset_eV": "The film's valence edge less the substrate's.", "conduction_offset_eV": "The film's conduction edge less the substrate's.", "work_of_separation_J_per_m2": "The energy to part the interface into two relaxed slabs, with the film still strained.", "shortest_distance_across_A": "The shortest distance between an atom of the substrate and one of the film.", "interface_dipole_eV": "How far joining raises the film's levels against the substrate's, from where a common vacuum level puts them."}, "search": ["the learned potential PET-MAD, with D3's dispersion, relaxed 32 placings, and has a work of separation of 0.79 J/m² for this one", "CrN ends, before relaxing and in one cell of its face, in Cr₂N₂, Cr₂N₂ at 2.1 Å", "MgSiAs₂ ends, before relaxing and in one cell of its face, in As, MgSi at 1.3 Å, As₂ at 2.7 Å (the cut goes through a plane of As₂, and leaves it partly filled, with As)", "the potential has no spin, and was given Al in place of Cr", "in the search, magnetic CrN kept its bulk's structure throughout"], "other_endings": [], "bonding": "shortest distance across 1.99 Å (As–N, the film's atom first); contacts within 1.17 times their covalent radii and 0.7 Å of both atoms' shortest: As–N 2.9 per nm² at 1.99 Å, Mg–N 2.9 per nm² at 2.22 Å, As–Cr 5.8 per nm² at 2.47–2.55 Å, Si–Cr 2.9 per nm² at 2.75 Å", "magnetism": ["bulk CrN is antiferromagnetic, with 2.8 µB on Cr, which came lowest from 3 collinear starts in VASP's r²SCAN before it was relaxed, by 23 meV for each magnetic atom; longer and non-collinear orders weren't tried, and the real crystal's may differ", "in our DFT code's spheres, which differ from VASP's, its magnetic atoms nearest the interface have 2.3 to 2.4 µB on Cr, against 2.3 µB on Cr at the bare face; inside the slab they have 2.3 to 2.4 µB on Cr", "CrN's cells are counted as magnetic ones, and its slab's moments needn't cancel", "with spins started as in the bulk, the joined cell has 0.0 µB, and its parts 0.0"], "moments_of_the_structures_atoms_bohr_magnetons": [2.42, -0.0, -2.42, 0.0, 2.35, 0.04, -2.35, -0.04, 2.37, -0.0, -2.37, 0.0, 2.36, -0.0, -2.36, 0.0, 2.36, 0.0, -2.37, -0.0, 2.37, 0.0, -2.36, -0.0, 2.37, 0.0, -2.37, 0.0, 2.33, 0.0, -2.37, 0.0, 2.35, -0.01, -2.35, -0.01, 2.31, -0.03, -2.27, 0.01, 2.41, 0.0, -2.34, -0.0, 2.42, -0.0, -2.42, 0.0, 2.35, 0.04, -2.35, -0.04, 2.37, -0.0, -2.37, 0.0, 2.36, -0.0, -2.36, 0.0, 2.36, 0.0, -2.37, -0.0, 2.36, 0.0, -2.37, -0.0, 2.37, -0.0, -2.37, -0.0, 2.36, 0.0, -2.35, -0.0, 2.34, -0.0, -2.36, 0.01, 2.29, -0.02, -2.35, 0.0, 2.31, -0.02, -2.31, -0.01, 0.0, -0.0, -0.0, 0.0, 0.0, 0.0, -0.0, 0.0, 0.0, -0.0, -0.0, 0.0, -0.0, -0.0, -0.0, -0.0, -0.0, -0.0, -0.0, -0.0, -0.0, -0.0, -0.0, -0.0, -0.0, -0.0, 0.0, 0.0, -0.0, 0.0, 0.0, -0.01, -0.0, -0.0, -0.02, 0.05], "structure": {"cell_A": [[0.0, 5.765, 0.0], [-5.971, 0.0, 0.0], [0.0, 0.0, 60.48]], "symbols": "Cr N Cr N Cr N Cr N Cr N Cr N Cr N Cr N Cr N Cr N Cr N Cr N Cr N Cr N Cr N Cr N Cr N Cr N Cr N Cr N Cr N Cr N Cr N Cr N Cr N Cr N Cr N Cr N Cr N Cr N Cr N Cr N Cr N Cr N Cr N Cr N Cr N Cr N Cr N Cr N Cr N Cr N Cr N Cr N As Mg Si As As Mg Si As As Mg Si As As Mg Si As As Mg Si As As Mg Si As As Mg Si As As Mg Si As As Mg Si As", "substrate_atoms": 88, "positions_from_the_learned_potential_A": [[-0.0, 1.84, 7.03], [-1.49, 3.28, 7.03], [-0.0, 4.72, 7.03], [-1.49, 0.4, 7.03], [-1.49, 3.38, 9.1], [-0.0, 4.83, 9.1], [-1.49, 0.5, 9.1], [-0.0, 1.94, 9.1], [-0.0, 4.93, 11.17], [-1.49, 0.61, 11.17], [-0.0, 2.05, 11.17], [-1.49, 3.49, 11.17], [-1.49, 0.71, 13.25], [-0.0, 2.15, 13.25], [-1.49, 3.59, 13.25], [-0.0, 5.03, 13.25], [-0.0, 2.26, 15.32], [-1.49, 3.7, 15.32], [-0.0, 5.14, 15.32], [-1.49, 0.82, 15.32], [-1.49, 3.8, 17.39], [-0.0, 5.24, 17.39], [-1.49, 0.92, 17.39], [-0.0, 2.36, 17.39], [-0.0, 5.35, 19.46], [-1.49, 1.02, 19.46], [-0.0, 2.47, 19.46], [-1.49, 3.91, 19.46], [-1.49, 1.13, 21.54], [-0.0, 2.57, 21.54], [-1.49, 4.01, 21.54], [-0.0, 5.45, 21.54], [-0.0, 2.67, 23.61], [-1.49, 4.12, 23.61], [-0.0, 5.56, 23.61], [-1.49, 1.23, 23.61], [-1.49, 4.22, 25.68], [0.0, 5.66, 25.68], [-1.49, 1.34, 25.68], [-0.0, 2.78, 25.68], [-2.99, -0.0, 27.75], [-1.49, 1.44, 27.75], [-2.99, 2.88, 27.75], [-1.49, 4.32, 27.75], [-2.99, 1.84, 7.03], [-4.48, 3.28, 7.03], [-2.99, 4.72, 7.03], [-4.48, 0.4, 7.03], [-4.48, 3.38, 9.1], [-2.99, 4.83, 9.1], [-4.48, 0.5, 9.1], [-2.99, 1.94, 9.1], [-2.99, 4.93, 11.17], [-4.48, 0.61, 11.17], [-2.99, 2.05, 11.17], [-4.48, 3.49, 11.17], [-4.48, 0.71, 13.25], [-2.99, 2.15, 13.25], [-4.48, 3.59, 13.25], [-2.99, 5.03, 13.25], [-2.99, 2.26, 15.32], [-4.48, 3.7, 15.32], [-2.99, 5.14, 15.32], [-4.48, 0.82, 15.32], [-4.48, 3.8, 17.39], [-2.99, 5.24, 17.39], [-4.48, 0.92, 17.39], [-2.99, 2.36, 17.39], [-2.99, 5.35, 19.46], [-4.48, 1.02, 19.46], [-2.99, 2.47, 19.46], [-4.48, 3.91, 19.46], [-4.48, 1.13, 21.54], [-2.99, 2.57, 21.54], [-4.48, 4.01, 21.54], [-2.99, 5.45, 21.54], [-2.99, 2.67, 23.61], [-4.48, 4.12, 23.61], [-2.99, 5.56, 23.61], [-4.48, 1.23, 23.61], [-4.48, 4.22, 25.68], [-2.99, 5.66, 25.68], [-4.48, 1.34, 25.68], [-2.99, 2.78, 25.68], [0.0, 0.0, 27.75], [-4.48, 1.44, 27.75], [0.0, 2.88, 27.75], [-4.48, 4.32, 27.75], [-4.15, 4.54, 53.45], [-4.96, 2.54, 52.07], [-2.8, 4.88, 51.76], [-3.58, 0.94, 50.56], [-1.04, 3.69, 50.72], [-5.37, 5.23, 49.34], [-2.28, 2.35, 49.2], [-0.81, 1.09, 47.88], [-3.82, 3.62, 47.94], [-2.3, 5.23, 46.56], [-5.29, 2.34, 46.58], [-0.59, 3.79, 45.23], [-4.02, 0.9, 45.22], [-2.3, 2.34, 43.89], [-5.29, 5.23, 43.87], [-3.8, 3.98, 42.53], [-0.81, 0.7, 42.53], [-5.29, 2.34, 41.18], [-2.3, 5.23, 41.2], [-3.57, 0.9, 39.84], [-1.03, 3.79, 39.84], [-5.29, 5.23, 38.51], [-2.3, 2.34, 38.49], [-0.81, 1.1, 37.15], [-3.8, 3.59, 37.15], [-2.3, 5.23, 35.8], [-5.29, 2.34, 35.81], [-0.61, 3.8, 34.52], [-4.01, 0.89, 34.45], [-2.22, 2.31, 33.14], [-5.32, 5.2, 33.13], [-3.82, 3.93, 31.85], [-0.61, 0.82, 31.65], [-4.39, 1.75, 30.14], [-2.53, 5.51, 30.65], [-1.58, 3.57, 29.68]], "relaxed_positions_A": [[0.0, 1.84, 7.03], [-1.49, 3.28, 7.03], [0.0, 4.72, 7.03], [-1.49, 0.4, 7.03], [-1.49, 3.38, 9.1], [0.0, 4.83, 9.1], [-1.49, 0.5, 9.1], [0.0, 1.94, 9.1], [0.0, 4.93, 11.17], [-1.49, 0.61, 11.17], [0.0, 2.05, 11.17], [-1.49, 3.49, 11.17], [-1.49, 0.71, 13.25], [0.0, 2.15, 13.25], [-1.49, 3.59, 13.25], [0.0, 5.03, 13.25], [0.0, 2.26, 15.32], [-1.49, 3.7, 15.32], [0.0, 5.14, 15.32], [-1.49, 0.82, 15.32], [-1.49, 3.8, 17.39], [0.0, 5.24, 17.39], [-1.49, 0.92, 17.39], [0.0, 2.36, 17.39], [0.0, 5.35, 19.46], [-1.49, 1.02, 19.46], [0.0, 2.47, 19.46], [-1.49, 3.91, 19.46], [-1.49, 1.13, 21.54], [0.0, 2.57, 21.54], [-1.49, 4.01, 21.54], [0.0, 5.45, 21.54], [0.0, 2.67, 23.6], [-1.49, 4.11, 23.61], [0.0, 5.56, 23.59], [-1.49, 1.23, 23.57], [-1.5, 4.22, 25.65], [0.0, 5.65, 25.71], [-1.5, 1.34, 25.66], [0.01, 2.77, 25.67], [-2.99, 0.05, 27.83], [-1.48, 1.44, 27.65], [-2.99, 2.89, 27.69], [-1.48, 4.34, 27.74], [-2.99, 1.84, 7.03], [-4.48, 3.28, 7.03], [-2.99, 4.72, 7.03], [-4.48, 0.4, 7.03], [-4.48, 3.38, 9.1], [-2.99, 4.83, 9.1], [-4.48, 0.5, 9.1], [-2.99, 1.94, 9.1], [-2.99, 4.93, 11.17], [-4.48, 0.61, 11.17], [-2.99, 2.05, 11.17], [-4.48, 3.49, 11.17], [-4.48, 0.71, 13.25], [-2.99, 2.15, 13.25], [-4.48, 3.59, 13.25], [-2.99, 5.03, 13.25], [-2.99, 2.26, 15.32], [-4.48, 3.7, 15.32], [-2.99, 5.14, 15.32], [-4.48, 0.82, 15.32], [-4.48, 3.8, 17.39], [-2.99, 5.24, 17.39], [-4.48, 0.92, 17.39], [-2.99, 2.36, 17.39], [-2.99, 5.35, 19.46], [-4.48, 1.02, 19.46], [-2.99, 2.47, 19.46], [-4.48, 3.91, 19.46], [-4.48, 1.13, 21.54], [-2.99, 2.57, 21.54], [-4.48, 4.01, 21.54], [-2.99, 5.45, 21.54], [-2.99, 2.67, 23.6], [-4.48, 4.12, 23.58], [-2.99, 5.55, 23.61], [-4.48, 1.22, 23.62], [-4.46, 4.22, 25.7], [-2.98, 5.66, 25.7], [-4.47, 1.32, 25.69], [-3.0, 2.77, 25.65], [0.01, 0.03, 27.68], [-4.5, 1.47, 27.87], [0.02, 2.91, 27.68], [-4.47, 4.34, 27.72], [-4.13, 4.6, 53.38], [-4.94, 2.6, 52.0], [-2.79, 4.93, 51.69], [-3.56, 0.99, 50.49], [-1.03, 3.74, 50.65], [-5.36, 5.28, 49.27], [-2.26, 2.4, 49.13], [-0.8, 1.14, 47.81], [-3.81, 3.67, 47.87], [-2.29, 5.28, 46.49], [-5.27, 2.4, 46.51], [-0.57, 3.84, 45.16], [-4.0, 0.96, 45.15], [-2.29, 2.4, 43.82], [-5.27, 5.28, 43.8], [-3.78, 4.04, 42.46], [-0.8, 0.76, 42.46], [-5.27, 2.4, 41.11], [-2.29, 5.28, 41.12], [-3.56, 0.96, 39.77], [-1.02, 3.84, 39.77], [-5.27, 5.28, 38.44], [-2.29, 2.4, 38.42], [-0.8, 1.15, 37.08], [-3.78, 3.64, 37.08], [-2.29, 5.28, 35.73], [-5.27, 2.4, 35.74], [-0.6, 3.85, 34.44], [-4.0, 0.94, 34.37], [-2.22, 2.39, 33.07], [-5.31, 5.25, 33.05], [-3.83, 3.98, 31.74], [-0.63, 0.87, 31.58], [-4.5, 1.89, 30.04], [-2.49, 5.53, 30.52], [-1.54, 3.57, 29.58]], "largest_force_eV_per_A": 0.059}, "notes_on_the_results": {"warnings": ["MgSiAs₂'s bare levels, and so the dipole, are those of its partly filled plane, and may be far from a real surface's. So may the line-up, where the crystals hardly bond.", "The crystals have begun to react or mix, and the values include that. These atoms have lost at least half of their shortest bonds to their own crystal, and are bonded to the other: 1 As of MgSiAs₂ (from Mg to N)."]}, "run_times": ["structure search with the learned potential PET-MAD and D3 (124 atoms): 362 s on 16 vCPUs (AMD EPYC).", "r²SCAN+rVV10 potentials and edges of a bulk crystal in our DFT code, 2 runs (4 to 8 atoms): 5 to 14 s each on 16 vCPUs (AMD EPYC, Intel Xeon).", "HSE06 band edges of a bulk crystal in our DFT code, 2 runs (4 to 8 atoms): 16 to 26 s each on 16 vCPUs (AMD EPYC, Intel Xeon).", "r²SCAN+rVV10 relaxation of a slab in our DFT code, 3 runs (36 to 124 atoms): 59 to 2,095 s each on 16 vCPUs (AMD EPYC, Intel Xeon).", "r²SCAN+rVV10 single point of a slab in our DFT code, 3 runs (36 to 124 atoms): 57 to 369 s each on 16 vCPUs (AMD EPYC, Intel Xeon)."]}